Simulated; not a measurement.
{"series": "Adsorption of SiH3(NiPr2) on hydroxylated (0001) faces of semiconductors", "what_changes": "the compound", "about": "These values are gathered from the members' own records, and the series may have further members that aren't given here. A pair of members is compared in the methods that have both. The methods disagree on it if two put it in opposite orders, each by more than any stated margin, and it's otherwise too close to tell if one is within that margin. Signs are counted likewise. A percentage is null where the mean size is within the margin. Agreement between methods doesn't show that they're right.", "quantities": [{"quantity": "adsorption energy, in eV", "methods_and_checks": ["Plane-wave PAW DFT, with one adsorbate in a periodic slab's cell. A learned potential proposed the poses, r²SCAN+rVV10 relaxed the best, and the other functionals took its lowest structure, which they relaxed again on metals and left as it was elsewhere, so another form may be lower in them. Each value is for the lowest structure found in which the adsorbate stays whole, counted from the clean slab and the free adsorbate, and is negative for binding. A member that reacted in every start, or in effect in its lowest structure, is missing. Reactions weren't searched for and no barrier was calculated, so a member with no remark on a lower product may be only metastable too. Members can also differ in their cell, as each one's coverage shows, and unlike surfaces in their slab's thickness and in how fully they're ended."], "members": [{"member": "4H-SiC(0001), with one OH on each top Si atom", "note": "1.0 per nm²; no bond to the surface; its class is unchecked against measurements", "r²SCAN+rVV10": -0.55, "rev-vdW-DF2": -0.45, "RPBE-D3": -0.51, "HSE06-D3": -0.53, "ωB97M-V": -0.61}, {"member": "GaN(0001), with OH on three in four of the top Ga atoms and H₂O on the rest", "note": "1.0 per nm²; no bond to the surface; counted from a metastable form of the clean slab; its class is unchecked against measurements", "r²SCAN+rVV10": -0.58, "rev-vdW-DF2": -0.46, "RPBE-D3": -0.5, "HSE06-D3": -0.58, "ωB97M-V": -0.61}, {"member": "hydroxylated wurtzite ZnO(0001), with 5.6 bridging OH per nm²", "note": "0.9 per nm²; Si bonded to the surface's O at 1.70 Å, with 5 Zn–O bonds of the slab opened; the search also met a lower product of a reaction, at -2.16 eV in r²SCAN+rVV10; its class is unchecked against measurements", "r²SCAN+rVV10": -1.49, "rev-vdW-DF2": -1.3, "RPBE-D3": -1.58, "HSE06-D3": -1.65, "ωB97M-V": -1.25}], "agreement": {"margin": 0.05, "all methods": {"on_each_member's_sign": {"agree": 3, "disagree": 0}, "on_each_pair's_order": {"agree": 2, "disagree": 0, "too_close_to_tell": 1}}, "rev-vdW-DF2 against r²SCAN+rVV10": {"on_each_member's_sign": {"agree": 3, "disagree": 0}, "on_each_pair's_order": {"agree": 2, "disagree": 0, "too_close_to_tell": 1}, "mean_difference": 0.137, "mean_absolute_difference_as_percent_of_the_mean_size": 15.6, "mean_absolute_difference_in_changes_between_members_as_percent_of_their_mean_size": 9.6}, "RPBE-D3 against r²SCAN+rVV10": {"on_each_member's_sign": {"agree": 3, "disagree": 0}, "on_each_pair's_order": {"agree": 2, "disagree": 0, "too_close_to_tell": 1}, "mean_difference": 0.01, "mean_absolute_difference_as_percent_of_the_mean_size": 8.0, "mean_absolute_difference_in_changes_between_members_as_percent_of_their_mean_size": 18.1}, "HSE06-D3 against r²SCAN+rVV10": {"on_each_member's_sign": {"agree": 3, "disagree": 0}, "on_each_pair's_order": {"agree": 2, "disagree": 0, "too_close_to_tell": 1}, "mean_difference": -0.0467, "mean_absolute_difference_as_percent_of_the_mean_size": 6.9, "mean_absolute_difference_in_changes_between_members_as_percent_of_their_mean_size": 19.1}, "ωB97M-V against r²SCAN+rVV10": {"on_each_member's_sign": {"agree": 3, "disagree": 0}, "on_each_pair's_order": {"agree": 2, "disagree": 0, "too_close_to_tell": 1}, "mean_difference": 0.05, "mean_absolute_difference_as_percent_of_the_mean_size": 12.6, "mean_absolute_difference_in_changes_between_members_as_percent_of_their_mean_size": 31.9}}}]}